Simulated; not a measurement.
{"property": "how strain changes a point defect's energies", "host": "In0.5Ga0.5As ordered in (001) planes", "formula": "InGaAs2", "defect": "Cd on a site of Ga", "symbol": "Cd_Ga", "method": "Plane-wave PAW DFT, in a supercell of 256 sites with one k-point away from Γ, Gaussian smearing of 0.01 eV and no symmetry, at 0 K and without vibrations, dispersion or spin–orbit coupling. Each charge starts from its own lowest site, structure and spin, which a search of many sites, rebonded shapes and random moves had found in r²SCAN and HSE06, without strain. HSE06 relaxed the atoms to 0.005 eV/Å without strain, and to 0.01 at each strain of the series. DD-r²SCAN and r²SCAN each moved the atoms again, without strain. Each method has its own lattice and elastic constants, and its cutoff's middle is 390 eV in HSE06, 450 eV in DD-r²SCAN and 450 eV in r²SCAN. DD-r²SCAN is a dielectric-dependent global hybrid on r²SCAN, whose 8.0% of exact exchange is the inverse of r²SCAN's optical permittivity. Each relaxed cell was searched for lower electronic states. A strained one starts from the unstrained structure and magnetic order, so another form may come lower under strain. Dipoles come from the stress less the perfect supercell's, averaged over the defect's own symmetry. Charged formation energies have Kumagai and Oba's correction, with r²SCAN's static permittivity and its slope in the strain. Their dipoles take the band edge's own slope, in place of the program's estimated offset.", "known_error": "Against measurements, and as a share of their mean size, HSE06 missed the volumes of 12 dopants in Si, Ge, GaAs and diamond by 20% on average, the pressure shifts of 16 levels in Si, Ge, GaAs and InP by 19%, and the traceless dipoles of 6 defects in Si and diamond by 26%, with every clear sign right. Most of those levels' shifts are largely the band's own. No other host was checked, and so no oxide or nitride.", "definitions": "Strain and stress are positive in tension. The conventional cell's a lies along x and its b in the plane of x and y, and tensors are listed as xx, yy, zz, yz, xz and xy. The elastic dipole is minus the formation energy's slope in the strain, with the atoms' chemical potentials fixed. The relaxation volume is that energy's slope in the pressure, where 1 Å³ is 6.24 meV/GPa. It's the crystal's change of volume at a fixed number of sites. An atom's listed neighbours are only its nearest, and may leave out bonds that are over about a tenth longer. This ordered cell's [1 0 0] is zinc blende's [1 1 0]. A charged defect's values depend on where its electrons go, and have the Fermi level tied to the valence band's top unless they name the conduction band. Where a strain splits either edge, dipoles and slopes take its mean, while the series takes the highest valence state and the lowest conduction one. Under biaxial strain the crystal is a film on the named plane with a free face, and under uniaxial stress a bar along the named direction with free sides, both by linear elasticity. The values hold only for the printed form and its copies under the host's symmetry. Any form on an unlike site or along an unlike bond wasn't strained, though it can lie close in energy and have slopes of the other sign.", "notes": [], "host_crystal": {"space_group": "P-4m2", "a_b_c_Å": {"HSE06": [4.16, 4.16, 5.926], "DD-r²SCAN": [4.144, 4.144, 5.91], "r²SCAN": [4.153, 4.153, 5.922]}, "volume_per_atom_Å3": {"HSE06": 25.64, "DD-r²SCAN": 25.38, "r²SCAN": 25.54}, "bulk_modulus_GPa": {"HSE06": 64, "DD-r²SCAN": 66, "r²SCAN": 64}, "elastic_constants_in_HSE06_GPa": {"C11": 119, "C12": 24, "C13": 47, "C33": 100, "C44": 47, "C66": 25}, "band_gap_eV": {"HSE06": 0.61, "DD-r²SCAN": 0.67, "r²SCAN": 0.3}, "gap_under_pressure_meV_per_GPa": {"HSE06": 103.9, "DD-r²SCAN": 99.5, "r²SCAN": 96.0}, "dipole_to_add_per_unit_charge_for_the_conduction_band_in_HSE06_eV": [5.9, 5.9, 8.3, 0.0, 0.0, 0.0]}, "states": [{"charge": -1, "net_spin_μB": 0, "structure_in_HSE06": {"point_group_within_0.04_Å": "-42m", "in_words": "One Cd has 4 As at 2.62 to 2.63 Å, and lies on a site of Ga, which in the perfect crystal has 4 neighbours at a mean 2.49 Å.", "nearest_atoms_Å": ["Cd 0.00 0.00 0.00", "As 2.20 0.00 -1.43", "As 0.00 -2.20 1.43", "As -2.20 0.00 -1.43", "As 0.00 2.21 1.43"]}, "Bader_charges_and_volumes_in_HSE06": "Cd +0.55 e and 22.8 Å³; the perfect host's As -0.83 e and 31.3 Å³; the perfect host's Ga +0.83 e and 17.1 Å³; the perfect host's In +0.84 e and 22.9 Å³", "elastic_dipole_eV": {"HSE06": [3.5, 3.5, 5.2, 0.0, 0.0, 0.0], "DD-r²SCAN": [3.6, 3.6, 5.2, 0.0, 0.0, 0.0], "r²SCAN": [3.4, 3.4, 5.0, 0.0, 0.0, 0.0]}, "relaxation_volume_Å3": {"HSE06": 10.1, "DD-r²SCAN": 10.0, "r²SCAN": 9.8}, "relaxation_volume_with_the_Fermi_level_at_the_conduction_band_Å3": {"HSE06": -6.5, "DD-r²SCAN": -5.9, "r²SCAN": -5.5}, "slopes_of_the_formation_energy": {"meV_per_%_of_biaxial_strain": {"(0 0 1)": {"HSE06": -21, "DD-r²SCAN": -22, "r²SCAN": -21}}, "meV_per_%_of_strain_under_uniaxial_stress": {"[1 0 0]": {"HSE06": -10, "DD-r²SCAN": -11, "r²SCAN": -10}}}}], "agreement_of_the_methods": "Each of the defect's volumes and slopes has 3 methods. Of the 4 that aren't close to zero, they agree on every sign, and their range is a median 7% of the largest size.", "series_in_HSE06": {"hydrostatic_pressure": {"volume_change_%": [-1.5, 0.0, 1.5], "pressure_GPa": [1.0, 0.0, -0.92], "band_gap_eV": [0.708, 0.608, 0.509], "charge_-1": {"change_in_formation_energy_meV": [61, 0, -60], "mean_distance_from_Cd_to_its_4_nearest_As_Å": [2.612, 2.626, 2.639]}}, "biaxial_strain_on_(0 0 1)": {"strain_%": [-2.0, -1.0, 0.0, 1.0, 2.0], "stress_GPa": [-2.12, -1.02, 0.0, 0.96, 1.85], "volume_change_per_unit_strain": 1.05, "band_gap_eV": [0.675, 0.645, 0.608, 0.566, 0.484], "rise_of_the_valence_top_beyond_its_mean_slope_meV": [7, 2, 0, 1, 41], "what_spin–orbit_coupling_would_add_to_that_rise_meV": [1, 0, 0, 0, -10], "charge_-1": {"change_in_formation_energy_meV": [33, 19, 0, -24, -86], "mean_distance_from_Cd_to_its_4_nearest_As_Å": [2.605, 2.615, 2.626, 2.637, 2.649]}}, "uniaxial_stress_along_[1 0 0]": {"strain_%": [-1.0, 0.0, 1.0], "stress_GPa": [-0.99, 0.0, 0.95], "volume_change_per_unit_strain": 0.52, "band_gap_eV": [0.587, 0.608, 0.552], "rise_of_the_valence_top_beyond_its_mean_slope_meV": [39, 0, 36], "what_spin–orbit_coupling_would_add_to_that_rise_meV": [-29, 0, -25], "charge_-1": {"change_in_formation_energy_meV": [-29, 0, -47], "mean_distance_from_Cd_to_its_4_nearest_As_Å": [2.621, 2.626, 2.631]}}}, "run_times": ["HSE06 relaxation and search for lower states of the perfect supercell, in the DFT code (256 atoms): 104 s on one H200.", "HSE06 relaxation and search for lower states, in the DFT code (256 atoms): 106 s on one H100.", "HSE06 relaxations and searches for lower states under strain of the perfect supercell, in the DFT code, 3 runs (256 atoms): 194 to 353 s each on one H200.", "HSE06 relaxations and searches for lower states under strain, in the DFT code (256 atoms): 808 s on one H100.", "DD-r²SCAN relaxation and search for lower states of the perfect supercell, in the DFT code (256 atoms): 133 s on one H200.", "DD-r²SCAN relaxation and search for lower states, in the DFT code (256 atoms): 150 s on one H100.", "r²SCAN relaxation and search for lower states of the perfect supercell, in the DFT code (256 atoms): 312 s on 32 vCPUs (AMD EPYC).", "r²SCAN relaxation and search for lower states, in the DFT code (256 atoms): 541 s on 32 vCPUs (AMD EPYC 9755)."]}